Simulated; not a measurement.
{"series": "Ordered monolayers: R = 11-hydroxyundecyl; bare Rh(111); 5.36 molecules per nm²", "what_changes": "the head", "about": "These values are gathered from the members' own records, and the series may have further members that aren't given here. A pair of members is compared in the methods that have both. The methods disagree on it if two put it in opposite orders, each by more than any stated margin, and it's otherwise too close to tell if one is within that margin. Signs are counted likewise. A percentage is null where the mean size is within the margin. Agreement between methods doesn't show that they're right.", "quantities": [{"quantity": "the energy of the equation, per molecule, in eV", "methods_and_checks": ["Plane-wave PAW DFT in VASP 6.6.1, at 0 K with no vibrations. rev-vdW-DF2 relaxed the structures, and r²SCAN+rVV10, optB88-vdW and BEEF-vdW are single points on those. These calculations missed our marks against measured monolayers, as their changes of work function are off by 69 to 87%, mostly too negative, and their energies are unchecked. A second, harder search of 55 random layers found a packing over 0.1 eV lower for 3 of them, by up to 0.3 eV (16%). It moved their changes of work function, which depend strongly on the packing, by about 0.14 eV (12%) on average, and by up to 1.6 eV."], "members": [{"member": "R–COOH → RCOO* + ½ H₂", "rev-vdW-DF2": -1.71, "r²SCAN+rVV10": -1.88, "optB88-vdW": -2.2, "BEEF-vdW": -1.3}, {"member": "R–SH → RS* + ½ H₂", "rev-vdW-DF2": -2.73, "r²SCAN+rVV10": -2.9, "optB88-vdW": -3.06, "BEEF-vdW": -2.29}], "agreement": {"margin": 0.1, "all methods": {"on_each_member's_sign": {"agree": 2, "disagree": 0}, "on_each_pair's_order": {"agree": 1, "disagree": 0}}, "r²SCAN+rVV10 against rev-vdW-DF2": {"on_each_member's_sign": {"agree": 2, "disagree": 0}, "on_each_pair's_order": {"agree": 1, "disagree": 0}, "mean_difference": -0.17, "mean_absolute_difference_as_percent_of_the_mean_size": 7.7, "mean_absolute_difference_in_changes_between_members_as_percent_of_their_mean_size": 0.0}, "optB88-vdW against rev-vdW-DF2": {"on_each_member's_sign": {"agree": 2, "disagree": 0}, "on_each_pair's_order": {"agree": 1, "disagree": 0}, "mean_difference": -0.41, "mean_absolute_difference_as_percent_of_the_mean_size": 18.5, "mean_absolute_difference_in_changes_between_members_as_percent_of_their_mean_size": 15.7}, "BEEF-vdW against rev-vdW-DF2": {"on_each_member's_sign": {"agree": 2, "disagree": 0}, "on_each_pair's_order": {"agree": 1, "disagree": 0}, "mean_difference": 0.425, "mean_absolute_difference_as_percent_of_the_mean_size": 19.1, "mean_absolute_difference_in_changes_between_members_as_percent_of_their_mean_size": 2.9}}}, {"quantity": "the change of work function, in eV", "methods_and_checks": ["Plane-wave PAW DFT in VASP 6.6.1, at 0 K with no vibrations. rev-vdW-DF2 relaxed the structures, and r²SCAN+rVV10, optB88-vdW and BEEF-vdW are single points on those. These calculations missed our marks against measured monolayers, as their changes of work function are off by 69 to 87%, mostly too negative, and their energies are unchecked. A second, harder search of 55 random layers found a packing over 0.1 eV lower for 3 of them, by up to 0.3 eV (16%). It moved their changes of work function, which depend strongly on the packing, by about 0.14 eV (12%) on average, and by up to 1.6 eV."], "members": [{"member": "R–COOH → RCOO* + ½ H₂", "rev-vdW-DF2": -2.11, "r²SCAN+rVV10": -2.05, "optB88-vdW": -2.04, "BEEF-vdW": -1.84}, {"member": "R–SH → RS* + ½ H₂", "rev-vdW-DF2": -2.26, "r²SCAN+rVV10": -2.23, "optB88-vdW": -2.21, "BEEF-vdW": -2.03}], "agreement": {"margin": 0.3, "all methods": {"on_each_member's_sign": {"agree": 2, "disagree": 0}, "on_each_pair's_order": {"agree": 0, "disagree": 0, "too_close_to_tell": 1}}, "r²SCAN+rVV10 against rev-vdW-DF2": {"on_each_member's_sign": {"agree": 2, "disagree": 0}, "on_each_pair's_order": {"agree": 0, "disagree": 0, "too_close_to_tell": 1}, "mean_difference": 0.045, "mean_absolute_difference_as_percent_of_the_mean_size": 2.1, "mean_absolute_difference_in_changes_between_members_as_percent_of_their_mean_size": null}, "optB88-vdW against rev-vdW-DF2": {"on_each_member's_sign": {"agree": 2, "disagree": 0}, "on_each_pair's_order": {"agree": 0, "disagree": 0, "too_close_to_tell": 1}, "mean_difference": 0.06, "mean_absolute_difference_as_percent_of_the_mean_size": 2.7, "mean_absolute_difference_in_changes_between_members_as_percent_of_their_mean_size": null}, "BEEF-vdW against rev-vdW-DF2": {"on_each_member's_sign": {"agree": 2, "disagree": 0}, "on_each_pair's_order": {"agree": 0, "disagree": 0, "too_close_to_tell": 1}, "mean_difference": 0.25, "mean_absolute_difference_as_percent_of_the_mean_size": 11.4, "mean_absolute_difference_in_changes_between_members_as_percent_of_their_mean_size": null}}}]}